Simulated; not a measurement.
{"formula": "NbIr4Al3", "space_group": "P4/mmm", "property": "orbital make-up of the electronic states", "method": {"name": "r²SCAN, with Löwdin's projections of the states", "program": "our DFT code", "known_error": "In our tests on 61 crystals, our DFT code and VASP agreed within 0.05 eV on a centre and 1 point on a share nine times in ten, but another choice of orbitals often changes a share by 10 to 60% of itself, and typically moves a centre by 0.1 eV, or by 0.3 for an early metal's d and 0.7 for a metal's p."}, "notes": ["Our DFT code projects the states on free atoms' orbitals, made orthogonal by Löwdin's method, and our own script averages over energy, so counts and shares are approximate.", "A shell's centre is the mean energy of the middle 80% of its filled states, over all its element's atoms, and its marks are the means around their 10% and 90% points. Its count includes its share of the bonds, so a formally empty shell has one too.", "Energies are from the Fermi level, and states are counted down to −12 eV, or −17 for Nb 4d and Al 3p. A shell may have gaps between its marks, so its centre is a mean and needn't be a level. Weight in a distant band can pull a mark far out, and the centre too.", "Densities of states are of both spins, and are converged to about 5%, except beside narrow peaks and in dips. Those at the Fermi level are averaged over about 0.1 eV, so beside a steep edge they take in its tail.", "The rest of the states lies in shells that aren't named, such as most elements' outer s, or in no orbital, as between the atoms. Most metals' empty p shells aren't projected on, so their neighbours' counts and shares take in part of that weight.", "These states are calculated without spin–orbit coupling, which would split Ir 5d."], "structure": {"cell": {"a": 2.93, "c": 13.055}, "sites": [["Nb", "1a", 0, 0, 0], ["Ir", "2h", 0.5, 0.5, 0.1475], ["Ir", "2h", 0.5, 0.5, 0.3839], ["Al", "1b", 0, 0, 0.5], ["Al", "2g", 0, 0, 0.2628]], "relaxed_in": "r²SCAN", "starting_structure": "a guess, made by putting other elements into another crystal's structure, and relaxing or resizing it with learned potentials"}, "values": {"filled_shells": {"Nb 4d": {"electrons_per_atom": 4.1, "centre_eV": -2.68, "lower_mark_eV": -5.3, "upper_mark_eV": -0.5}, "Ir 5d": {"electrons_per_atom": 8.1, "centre_eV": -3.51, "lower_mark_eV": -6.1, "upper_mark_eV": -1.5}, "Al 3p": {"electrons_per_atom": 2.2, "centre_eV": -5.09, "lower_mark_eV": -8.9, "upper_mark_eV": -1.6}}, "states_at_the_fermi_level_per_eV_per_atom": 0.22, "mean_states_per_eV_per_atom_in_ranges_from_the_fermi_level": {"−1.5 to 0 eV": 0.45, "−0.3 to 0 eV": 0.25, "0 to 0.3 eV": 0.2, "0 to 1.5 eV": 0.36}, "shares_at_the_fermi_level_percent": {"Ir 5d": 42, "Nb 4d": 37, "Al 3p": 11, "the rest": 10}, "states_at_the_fermi_level_per_eV_per_atom_of_its_element": {"Nb 4d": 0.65, "Ir 5d": 0.18, "Al 3p": 0.066}}, "ground_state": {"method": "r²SCAN", "program": "our DFT code", "energy_above_hull_meV_per_atom": 0, "magnetic_order": "none"}, "notes_on_the_results": {"notes": ["Within 1.5 eV of the Fermi level the density of states, per eV and atom and averaged over about 0.1 eV, is highest (0.82) at +1.40 eV. Within 1.5 eV of the Fermi level it is lowest (0.15) at +0.60 eV."]}, "run_times": {"this_property": ["Our DFT code, r²SCAN single point with density of states (8 atoms, 432 k-points, 2,420-point k-mesh for the density of states): 30 s on 4 vCPUs (AMD EPYC)."]}}